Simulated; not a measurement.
{"formula": "La5In2Se2", "space_group": "Cmce", "property": "Bader charges", "method": {"name": "r²SCAN+rVV10, with Bader's analysis of the density", "program": "our DFT code", "known_error": "In our tests on over 100 crystals, our DFT code's and VASP's mean charges of an element differed by 0.01 e in the median, and by about 0.3 e at most, in perchlorates, where our DFT code's match a calculation with all the electrons."}, "notes": ["A Bader charge is not an oxidation state: in a salt it's usually smaller, and in an alloy it also counts how the atoms share the space.", "Our own script averages the atoms' charges, and gives any maximum of the density on a bond between two like atoms of a non-metal or metalloid to those atoms.", "Electrons between the atoms, as in an electride, count as an atom's unless the density has a maximum there."], "values": {"mean_charges_e": {"La": 1.22, "In": -1.52, "Se": -1.53}, "mean_basin_volumes_Å3": {"La": 26.4, "In": 36.3, "Se": 32.9}}, "structure": {"cell": {"a": 15.685, "b": 8.239, "c": 8.369}, "sites": [["La", "4a", 0, 0, 0], ["La", "16g", 0.1491, 0.1732, 0.338], ["In", "8f", 0, 0.1233, 0.6222], ["Se", "8d", 0.1944, 0, 0]], "relaxed_in": "r²SCAN+rVV10", "starting_structure": "a guess, made by putting other elements into a known structure and scaling its cell"}, "ground_state": {"method": "r²SCAN+rVV10", "program": "our DFT code", "energy_above_hull_meV_per_atom": 85, "magnetic_order": "none"}, "run_times": {"this_property": ["Our DFT code, r²SCAN+rVV10 single point with Bader charges (18 atoms, 180 k-points): 52 s on 16 vCPUs (Intel Xeon)."]}}